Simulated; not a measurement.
{"material": "amorphous Si₄₄Al₄₀Ta₁₆ oxide", "family": "silicate, aluminate and oxynitride glasses", "design": {"Al": 40, "Mg": 0, "Sr": 0, "La": 0, "Y": 0, "Sc": 0, "Ta": 16, "Ti": 0, "nitrogen": 0}, "nominal_atomic_percent": {"Si": 15.28, "Al": 13.89, "Ta": 5.56, "O": 65.28}, "method": "One small cell of this glass, which a learned potential quenched from the melt. r²SCAN in the DFT code relaxed the atoms without spin, in a cell whose volume the potential had set, and HSE06 was run on the result. A gap lies between a cell's highest filled and lowest empty levels at Γ, so tail and defect states count. The formation energy is from the elements' crystals and O₂ and N₂ molecules, with no correction. The quench is many orders of magnitude faster than any real melt's, and the glass has no hydrogen or pores, so a deposited film may be denser or lighter. This composition may crystallise or unmix when it is really melted.", "check_against_measurements": "None of these values has been checked against measurements.", "atoms_in_the_cell": {"Al": 11, "O": 53, "Si": 12, "Ta": 5}, "shows_crystalline_order": false, "formation_energy_ev_per_atom": -2.983, "r2scan_gap_ev": 4.41, "hse06_gap_ev": 5.614, "relaxation": {"converged": true, "steps": 9, "energy_change_ev": -0.152, "largest_force_left_ev_per_angstrom": 0.031}, "structure_from_the_learned_potential": {"cubic_cell_side_angstrom": 10.508, "positions_angstrom": {"Al": [[5.535, 4.541, 6.11], [6.904, 2.596, 8.368], [1.671, 9.963, 5.1], [8.052, 9.821, 1.794], [8.848, 8.975, 9.399], [1.152, 3.16, 8.753], [7.488, 2.938, 5.479], [3.082, 6.203, 7.242], [3.54, 0.147, 6.886], [9.288, 8.179, 4.119], [3.524, 0.038, 1.717]], "O": [[7.729, 9.363, 7.984], [8.754, 0.831, 2.195], [0.526, 5.884, 5.483], [5.717, 5.571, 4.776], [10.353, 9.57, 8.791], [5.566, 5.609, 10.476], [1.273, 7.948, 1.254], [7.747, 9.732, 0.076], [9.366, 8.53, 2.329], [3.519, 9.998, 5.201], [6.882, 6.206, 8.246], [4.712, 10.037, 8.008], [8.677, 9.5, 5.028], [2.883, 3.476, 8.83], [6.512, 2.304, 2.416], [3.344, 8.985, 2.552], [3.746, 4.61, 6.554], [1.498, 6.084, 7.937], [6.123, 6.508, 2.398], [3.026, 2.753, 3.708], [8.0, 3.861, 8.824], [5.455, 3.449, 7.746], [8.456, 2.61, 4.144], [5.903, 8.112, 9.764], [2.058, 6.723, 3.41], [4.698, 4.291, 2.137], [0.499, 3.849, 10.262], [7.411, 4.474, 6.379], [3.575, 1.871, 6.81], [9.809, 0.579, 6.771], [6.311, 0.086, 5.43], [0.717, 3.1, 2.678], [8.665, 3.431, 1.608], [0.912, 1.463, 8.746], [6.512, 1.264, 9.35], [8.019, 6.988, 4.218], [3.626, 6.611, 1.374], [2.78, 7.268, 5.889], [4.507, 10.373, 0.315], [5.517, 8.005, 4.533], [1.187, 0.823, 4.177], [2.188, 1.117, 1.758], [6.59, 9.607, 2.732], [4.315, 6.633, 8.312], [4.539, 0.82, 2.997], [1.736, 10.214, 6.911], [0.635, 8.434, 4.722], [10.163, 5.994, 1.788], [9.431, 7.629, 10.353], [7.54, 1.848, 6.85], [0.437, 3.817, 7.293], [5.727, 3.041, 4.988], [9.352, 5.889, 7.527]], "Si": [[7.984, 5.113, 7.825], [0.336, 5.396, 7.076], [5.015, 5.763, 1.477], [5.628, 6.633, 9.202], [0.451, 0.22, 7.885], [6.438, 6.75, 3.993], [2.603, 7.586, 2.138], [3.811, 3.245, 7.569], [1.751, 1.887, 3.111], [10.199, 7.543, 1.226], [8.125, 2.23, 2.608], [1.553, 7.014, 4.912]], "Ta": [[5.297, 9.797, 4.099], [4.881, 2.794, 3.279], [5.799, 10.03, 9.554], [8.031, 10.434, 6.47], [10.35, 4.15, 1.418]]}}, "structure_relaxed_by_dft": {"cubic_cell_side_angstrom": 10.508, "positions_angstrom": {"Al": [[5.518, 4.554, 6.115], [6.909, 2.589, 8.324], [1.657, 9.961, 5.12], [8.04, 9.822, 1.789], [8.865, 8.98, 9.425], [1.178, 3.157, 8.781], [7.527, 2.996, 5.427], [3.087, 6.2, 7.242], [3.521, 0.14, 6.897], [9.269, 8.218, 4.124], [3.498, 0.065, 1.711]], "O": [[7.788, 9.36, 7.962], [8.765, 0.828, 2.177], [0.54, 5.847, 5.475], [5.7, 5.61, 4.796], [10.399, 9.577, 8.907], [5.567, 5.594, 10.476], [1.25, 7.925, 1.25], [7.733, 9.734, 0.071], [9.348, 8.522, 2.322], [3.488, 10.001, 5.209], [6.929, 6.197, 8.273], [4.649, 9.992, 8.044], [8.687, 9.556, 5.024], [2.895, 3.514, 8.831], [6.508, 2.309, 2.404], [3.293, 9.009, 2.526], [3.725, 4.593, 6.53], [1.512, 6.05, 7.93], [6.134, 6.505, 2.393], [3.021, 2.742, 3.711], [8.038, 3.826, 8.779], [5.456, 3.474, 7.726], [8.479, 2.664, 4.079], [5.897, 8.101, 9.748], [2.075, 6.714, 3.411], [4.687, 4.31, 2.146], [0.506, 3.855, 10.296], [7.409, 4.504, 6.353], [3.58, 1.857, 6.842], [9.788, 0.566, 6.903], [6.264, 0.059, 5.472], [0.708, 3.114, 2.708], [8.667, 3.386, 1.522], [1.003, 1.449, 8.795], [6.512, 1.223, 9.25], [8.002, 7.024, 4.233], [3.641, 6.64, 1.37], [2.771, 7.267, 5.889], [4.519, 10.4, 0.33], [5.477, 8.015, 4.48], [1.171, 0.813, 4.182], [2.17, 1.15, 1.749], [6.62, 9.652, 2.79], [4.375, 6.572, 8.27], [4.536, 0.833, 2.982], [1.711, 10.204, 6.937], [0.622, 8.411, 4.723], [10.146, 5.98, 1.824], [9.405, 7.595, 10.359], [7.548, 1.872, 6.772], [0.42, 3.778, 7.319], [5.745, 3.07, 4.947], [9.377, 5.886, 7.508]], "Si": [[8.011, 5.102, 7.809], [0.353, 5.36, 7.072], [5.017, 5.773, 1.474], [5.656, 6.613, 9.199], [0.475, 0.215, 7.969], [6.421, 6.768, 3.987], [2.586, 7.589, 2.135], [3.808, 3.25, 7.571], [1.741, 1.88, 3.123], [10.177, 7.516, 1.226], [8.116, 2.221, 2.565], [1.551, 6.991, 4.915]], "Ta": [[5.288, 9.811, 4.113], [4.874, 2.802, 3.265], [5.763, 10.018, 9.551], [8.052, 10.462, 6.489], [10.343, 4.138, 1.432]]}}, "run_times": ["a learned potential's quench at 7 K/ps in LAMMPS, 4 melts to a run, 4 runs (400 to 401 atoms): 3,946 to 4,149 s each on 4 vCPUs (AMD EPYC).", "a learned potential's quench of 6 small cells in LAMMPS (81 atoms): 197 s on 4 vCPUs (AMD EPYC).", "r²SCAN relaxation, 6 runs (81 to 83 atoms): 35 to 83 s each on 16 vCPUs (AMD EPYC, Intel Xeon).", "r²SCAN single point, 6 runs (81 to 83 atoms): 5 to 13 s each on 16 vCPUs (AMD EPYC, Intel Xeon).", "HSE06 single point, 6 runs (81 to 83 atoms): 11 to 28 s each on 16 vCPUs (AMD EPYC)."]}